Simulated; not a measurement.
{"property": "energy of slip along a plane", "host": "PbS", "host_structure": "rock-salt", "slip": "slip by 1/2[1 1 0] on (0 0 1)", "series": ["The slip by 1/2[1 1 0] on (0 0 1) in rock-salt crystals", "Slip in rock-salt PbS"], "definition": "It's the generalised stacking-fault energy: the excess over the perfect crystal, for each unit of area, as the crystal above a plane slips on that below. Its highest value is the unstable fault energy, and isn't a dislocation's Peierls barrier. On the straight path the atoms and the cell relax only along the normal. Its second half mirrors its first. No atom relaxes along the vector, and the plane keeps its smallest cell, so a lower route may exist. Where the plane has unlike gaps between its layers of atoms, the curve is for one of them, which the structure shows.", "method": "r²SCAN, with plane waves and PAW, in a leaning periodic cell of 14 atoms with no vacuum, and one slip plane in its 21 Å. The learned potential PET-MAD mapped 165 shifts, up to 1.5 Å to either side of the straight path. It found no route over 4% lower, and r²SCAN's top fell by under 2% when it was shaken and freed sideways. The plane waves faded out smoothly about a cutoff of 330 eV, with Gaussian smearing of 0.05 eV, and energies are taken to zero width. It was relaxed on 7×7×1 (generalised) k-points, and its energy is on 11×11×1 (generalised). The DFT code's search for lower electronic states ran on each final structure, and included magnetic ones. HSE06, PBEsol and LDA repeated the highest points as single points on r²SCAN's structures, at 300, 300 and 300 eV. The structures were scaled by 0.988 for PBEsol and 0.979 for LDA, which brings the pure host to that functional's own volume. HSE06 took the coarser mesh, and its energies add r²SCAN's change from that to the finer one. There is no spin–orbit coupling, and no vibration or temperature. Neighbours are listed out to 3.64 Å, or to 1.22 times the nearest one's distance if that is more.", "known_errors": "The energy of slip hasn't been checked against measurements. Cells half as long again moved six curves' tops by 0.3% on average. A search on a wider grid, with about four times the points, found no lower unbroken path for any of 20 curves drawn at random.", "geometry_r2SCAN": {"vector_in_the_printed_cells_ang": [0.0, 4.225, 0.0], "its_length_ang": 4.225, "gap_between_the_atomic_planes_ang": 2.987}, "straight_path": {"highest_energy_mJ_per_m2": {"r2SCAN": 258, "HSE06": 264, "PBEsol": 308, "LDA": 329}, "agreement": "The methods agree on the sign. They span 71, or 25% of their mean size.", "its_share_of_the_vector": 0.5, "steepest_slope_r2SCAN_GPa": 2.11, "curve_r2SCAN": {"share_of_the_vector": [0.062, 0.125, 0.188, 0.25, 0.312, 0.375, 0.438, 0.5], "energy_mJ_per_m2": [18.5, 64.9, 120, 170, 209, 237, 253, 258], "restoring_stress_GPa": [1.35, 2.06, 2.07, 1.76, 1.27, 0.83, 0.41, 0.0], "expansion_along_the_normal_ang": [-0.01, 0.0, 0.02, 0.04, 0.08, 0.1, 0.12, 0.13], "gap_on_the_mesh_eV": [0.88, 0.9, 0.92, 0.92, 0.91, 0.91, 0.9, 0.9], "shortest_distance_across_the_plane_ang": ["Pb–S 3.01", "S–Pb 3.10", "Pb–S 3.22", "S–Pb 3.35", "Pb–S 3.49", "Pb–S 3.62", "Pb–S 3.76", "Pb–Pb 3.84"]}, "at_the_highest_point_r2SCAN": {"on_the_coarser_mesh_mJ_per_m2": 255, "nearest_inequivalent_atoms": [{"element": "Pb", "height_ang": -4.41, "neighbours_ang": "1 S at 2.774, 4 S at 2.988, 1 S at 3.138", "bader_charge_e": 1.05}, {"element": "S", "height_ang": -4.35, "neighbours_ang": "1 Pb at 2.782, 4 Pb at 2.988, 1 Pb at 3.177", "bader_charge_e": -1.05}, {"element": "S", "height_ang": -1.64, "neighbours_ang": "1 Pb at 2.774, 4 Pb at 2.988", "bader_charge_e": -1.05}, {"element": "Pb", "height_ang": -1.57, "neighbours_ang": "1 S at 2.782, 4 S at 2.988", "bader_charge_e": 1.04}, {"element": "S", "height_ang": 1.71, "neighbours_ang": "1 Pb at 2.774, 4 Pb at 2.988", "bader_charge_e": -1.05}, {"element": "Pb", "height_ang": 4.49, "neighbours_ang": "1 S at 2.774, 4 S at 2.988, 1 S at 3.138", "bader_charge_e": 1.05}], "cell_ang": [[4.225, 0.0, 0.0], [0.0, 4.225, 0.0], [-2.112, 0.0, 21.039]], "atoms_ang": ["Pb 2.112 2.112 1.390", "S 0.000 0.000 1.365", "Pb 0.000 0.000 4.503", "S 2.112 2.112 4.568", "Pb 2.112 2.112 7.350", "S 0.000 0.000 7.277", "Pb 0.000 2.112 10.556", "S 2.112 0.000 10.629", "Pb 2.112 0.000 13.403", "S 0.000 2.112 13.338", "Pb 0.000 2.112 16.516", "S 2.112 0.000 16.541", "Pb 2.112 0.000 19.472", "S 0.000 2.112 19.472"]}}, "perfect_crystal_r2SCAN": {"space_group": "Fm-3m (225)", "unstrained_cell_to_which_the_indices_refer": {"a_ang": 5.975, "b_ang": 5.975, "c_ang": 5.975, "alpha": 90.0, "beta": 90.0, "gamma": 90.0}, "bulk_modulus_at_fixed_shape_and_sites_GPa": 58, "unstrained_gap_eV": 0.69, "atoms": [{"element": "Pb", "neighbours_ang": "6 S at 2.987", "bader_charge_e": 1.06}, {"element": "S", "neighbours_ang": "6 Pb at 2.987", "bader_charge_e": -1.06}]}, "run_times": ["r²SCAN relaxation of the perfect crystal, in the DFT code (2 atoms): 12 s on 8 vCPUs (AMD EPYC).", "a search of paths of slip on the learned potential PET-MAD (8 atoms): 37 s on 16 vCPUs (AMD EPYC).", "r²SCAN single points of the perfect crystal, in the DFT code (14 atoms): 56 s on 8 vCPUs (Intel Xeon).", "r²SCAN relaxations and single points along a slip, in the DFT code, 2 runs (14 atoms): 110 to 224 s each on 16 vCPUs (AMD EPYC 9755, Intel Xeon).", "HSE06 single points on r²SCAN's structures, in the DFT code (14 atoms): 125 s on 16 vCPUs (AMD EPYC 9755).", "PBEsol search for the perfect crystal's volume, in the DFT code (2 atoms): 6 s on 8 vCPUs (AMD EPYC 9755).", "PBEsol single points on r²SCAN's structures, in the DFT code (14 atoms): 34 s on 16 vCPUs (AMD EPYC 9755).", "LDA search for the perfect crystal's volume, in the DFT code (2 atoms): 5 s on 8 vCPUs (AMD EPYC 9755).", "LDA single points on r²SCAN's structures, in the DFT code (14 atoms): 32 s on 16 vCPUs (AMD EPYC 9755)."]}